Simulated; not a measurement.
{"series": "Adsorption of ammonia and the primary amines, RNH2, on Ru(0001), with a quarter layer of O in hcp hollows (2×2)", "what_changes": "the group R", "about": "These values are gathered from the members' own records, and the series may have further members that aren't given here. A pair of members is compared in the methods that have both. The methods disagree on it if two put it in opposite orders, each by more than any stated margin, and it's otherwise too close to tell if one is within that margin. Signs are counted likewise. A percentage is null where the mean size is within the margin. Agreement between methods doesn't show that they're right.", "quantities": [{"quantity": "adsorption energy, in eV", "methods_and_checks": ["Plane-wave PAW DFT, with one adsorbate in a periodic slab's cell. A learned potential proposed the poses, r²SCAN+rVV10 relaxed the best, and the other functionals took its lowest structure, which they relaxed again on metals and left as it was elsewhere, so another form may be lower in them. Each value is for the lowest structure found in which the adsorbate stays whole, counted from the clean slab and the free adsorbate, and is negative for binding. A member that reacted in every start, or in effect in its lowest structure, is missing. Reactions weren't searched for and no barrier was calculated, so a member with no remark on a lower product may be only metastable too. Members can also differ in their cell, as each one's coverage shows, and unlike surfaces in their slab's thickness and in how fully they're ended."], "members": [{"member": "NH3", "note": "1.0 per nm²; N bonded to the surface's Ru at 2.18 Å; its class is unchecked against measurements", "r²SCAN+rVV10": -1.65, "rev-vdW-DF2": -1.51, "vdW-DF2": -1.2, "RPBE": -0.92}, {"member": "MeNH2", "note": "1.0 per nm²; N bonded to the surface's Ru at 2.21 Å; its class is unchecked against measurements", "r²SCAN+rVV10": -1.78, "rev-vdW-DF2": -1.62, "vdW-DF2": -1.3, "RPBE": -0.84}, {"member": "EtNH2", "note": "1.0 per nm²; N bonded to the surface's Ru at 2.20 Å; its class is unchecked against measurements", "r²SCAN+rVV10": -1.83, "rev-vdW-DF2": -1.67, "vdW-DF2": -1.34}, {"member": "BuNH2", "note": "1.0 per nm²; N bonded to the surface's Ru at 2.22 Å, hydrogen-bonded; its class is unchecked against measurements", "r²SCAN+rVV10": -1.97, "rev-vdW-DF2": -1.77, "vdW-DF2": -1.43}, {"member": "tBuNH2", "note": "1.0 per nm²; N bonded to the surface's Ru at 2.25 Å, hydrogen-bonded; its class is unchecked against measurements", "r²SCAN+rVV10": -1.77, "rev-vdW-DF2": -1.57, "vdW-DF2": -1.26}, {"member": "aniline", "note": "1.0 per nm²; N bonded to the surface's Ru at 2.23 Å, hydrogen-bonded; its class is unchecked against measurements", "r²SCAN+rVV10": -1.77, "rev-vdW-DF2": -1.56, "vdW-DF2": -1.25}], "agreement": {"margin": 0.05, "all methods": {"on_each_member's_sign": {"agree": 6, "disagree": 0}, "on_each_pair's_order": {"agree": 9, "disagree": 1, "too_close_to_tell": 5}}, "rev-vdW-DF2 against r²SCAN+rVV10": {"on_each_member's_sign": {"agree": 6, "disagree": 0}, "on_each_pair's_order": {"agree": 10, "disagree": 0, "too_close_to_tell": 5}, "mean_difference": 0.178, "mean_absolute_difference_as_percent_of_the_mean_size": 9.9, "mean_absolute_difference_in_changes_between_members_as_percent_of_their_mean_size": 28.5}, "vdW-DF2 against r²SCAN+rVV10": {"on_each_member's_sign": {"agree": 6, "disagree": 0}, "on_each_pair's_order": {"agree": 10, "disagree": 0, "too_close_to_tell": 5}, "mean_difference": 0.498, "mean_absolute_difference_as_percent_of_the_mean_size": 27.8, "mean_absolute_difference_in_changes_between_members_as_percent_of_their_mean_size": 33.0}, "RPBE against r²SCAN+rVV10": {"on_each_member's_sign": {"agree": 2, "disagree": 0}, "on_each_pair's_order": {"agree": 0, "disagree": 1}, "mean_difference": 0.835, "mean_absolute_difference_as_percent_of_the_mean_size": 48.7, "mean_absolute_difference_in_changes_between_members_as_percent_of_their_mean_size": 161.5}}}]}